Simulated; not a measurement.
{"film": "amorphous In–Ga–Zn oxide (In:Ga:Zn = 2:3:1)", "defect": "a doubly ionised oxygen vacancy", "series": "Oxygen vacancies in whole cells of amorphous In–Ga–Zn oxides, from film to film", "method": "Plane-wave PAW DFT in our DFT code, at the one k-point (¼, ¼, ¼) and at the film's own fixed lattice. r²SCAN found the structures, with the middle of a smooth cutoff at 330 eV in the searches and then at 540 eV. HSE06, DD-PBE0 and HISS are single points at those structures, at 510 eV. DD-PBE0 has 1/ε∞ = 0.282 of exact exchange, by the film's calculated ε∞, and HISS is a double range-separated hybrid. An even number of electrons was relaxed without spin, and then tested for a lower magnetic state in r²SCAN, but not in the hybrids. \"HSE06, relaxed\" has each structure converged again in HSE06. The search alone was at the k-point (½, ½, ½). A site is named by the metals about its O in the perfect film. A vacancy's site is the O's place that is left over when all O are matched to those by the least movement. The vacancy was relaxed at every O, and again with each near O halfway into it. Further starts came from a learned potential, which relaxed nine hard shakes at every O, and annealed the 16 lowest sites for 16 ps at up to 900 K. The neutral vacancy was relaxed at every O and about the lowest ionised forms, with metals drawn together, but had no anneal of its own, which may raise the level. A neutral form counts only if it keeps its electrons, though one that gives them to the conduction band may lie lower. A minimum or a hop wasn't kept if its atoms that move over 0.5 Å (16 or more, for a neutral form) form a chain across the cell, and so join their own images. A glass can relax for good when it's disturbed. So at low or limiting minima the defect was undone and the film relaxed, and any gain of over 0.05 eV was added back there, and at each minimum that is nearer to that film than to the first. That test can miss a gain, so a low site may still owe some of its depth to one. It can also find a gain that a form hadn't taken, which puts that form too high. A vacancy's O was put back in its own place and in other holes, 24 of them for the lowest sites. Hops between those minima were then tried in rounds, the likeliest to carry the flow first, by nudged elastic bands, and each saddle was converged and relaxed down both sides. It gets the lesser of their gains, and lies no lower than either. A converged elastic band also joins its own ends, at its top, and a low one that failed to was run longer, with twice the images. A band can step over a narrow saddle or a gain, or pass through a minimum or a hop that spans the cell, and so may join its ends too low. A minimum's chain across the cell was counted from the first film. But once the search had ended, up to two refused minima of charge +2 were tested further, if they lay over 0.05 eV under the lowest and had no chain as counted from a film that had relaxed for good. Each was kept if it stayed that low after more tests for a gain, and also after allowing for its change against plain vacancies in a cell four times as large. A gain that those tests found was also added back at any kept minimum that is nearer to its film than to every earlier one. The long-range barrier is the top of the lowest way that was found from a site to its own periodic image, over the cell's lowest site, without the zero-point energy. The diffusivity D is that of one defect in equilibrium on the whole periodic network, as the mean of three axes. The search aims at the lowest way in any direction, so D is often that of one channel, which repeats from cell to cell. Rates are from harmonic transition-state theory with quantum modes and no thermal expansion, times Skodje and Truhlar's tunnelling factor for a parabolic barrier. A prefactor is one saddle's rate divided by exp(−barrier/kT), so it includes the zero-point energy, which the barrier leaves out. Every method's rate has r²SCAN's prefactor, in which any other mode within 15 cm⁻¹ of zero counts as 15. The modes are the whole cell's, at the search's settings. A site's share of the time includes its vibrations' free energy, and a rate from the lowest site counts only for that site's share. Only the sites and saddles that matter most were converged at 540 eV, and have their own hybrids and modes. The rest keep the search's energies, moved as those moved on average, though a hybrid can reorder them by a few tenths of an eV. A linear fit of ours, of the hybrids' energies to interatomic distances, then picked any further minima of charge +2 that a hybrid might put under the lowest, and up to three of those were converged too. One was passed over if it lay in another relaxed film, or if its own or a neighbour's undoing showed a gain in r²SCAN, or by that fit one of over half its depth in a hybrid. No value is the fit's. It also picked saddles to converge, where their assumed heights made a hybrid's way across seem too low or too high. A step's free energy is never taken as lower than that of either end. Where unconverged minima more than halved D in that way, the weightiest were converged too. A missed hop would make D too low, and a missed deeper site too high. A real film also has rarer and deeper sites than one cell, and other defects that trap, so fewer defects should move more slowly there. A formation energy has the Fermi level at the same method's conduction edge, with the atoms at rest, counts O from ½O₂ and H from ½H₂, and has Kumagai and Oba's correction for a charge's images, as the mean over the cell's converged structures at that charge. The level is the Fermi level at which the lowest forms that were found at the two charges tie, wherever they lie in the cell. It's counted from that edge, so one in the gap is negative. D is the vacancy's, as the net flow of O that it carries, and not a tracer's. D at the edge is for the Fermi level at the conduction edge, if the ionised vacancy freely becomes the cell's lowest neutral one, which is assumed not to move. That one's hops would raise it, and a lower neutral form would lower it. It leaves out the charge +1, and the change in vibrations between those two. In, Ga and Zn count as bonded to O within 2.65, 2.35 and 2.5 Å, and to H within 2.45, 2.2 and 2.25. A bond to O is broken or made if it passes that by 0.15 Å on both sides.", "film's_making": "The film is modelled by 8 cubic, periodic and stoichiometric cells of 174 atoms, with no surface and no hydrogen of their own. A learned potential cooled each from a melt, at 10 K/ps from 1,900 to 700 K, at no pressure. r²SCAN relaxed the cells to zero pressure, though a cube keeps a shear stress of about 1 GPa, and aged them: it put a vacancy (neutral, and +2) or a proton at each O, or a hydride beside each metal atom, relaxed, undid that and relaxed again, and kept any form that was over 0.04 eV lower with no O–O or metal–metal bond. A wider search can still find lower ones. A sputtered or ALD film isn't made so, and its structure may differ.", "known_errors": "An ionised vacancy's change fills much of so small a cell, so one cell's figures are rough. In six cells of different compositions, r²SCAN's search went on with more starts at every O, about 65% more hops and a longer anneal at 1,000 K. That found a lower way across in three, by 0.10 to 0.32 eV, and moved the barrier by 0.13 eV (root mean square; 9%) and D at 300 °C by 0.9 of a decade. In 12 cells the lowest site and the two weightiest saddles were converged again in a cell eight times as large, in r²SCAN at the lower cutoff and with no new search. The heights of 19 saddles moved by 0.27 eV (root mean square; 19% of the mean barrier), and by up to 0.8, while 5 didn't converge. None of those cells was of lowered density. A minimum that is nearer to several relaxed films than to the first takes the greatest of their gains, which may be too much. At the search's own sites every method takes r²SCAN's gain, which the lowest has in about a third of the cells. Some of a site's depth in a hybrid may be a gain of the film's that r²SCAN lacks. The remaining tests were of single hops in such films. At the full cutoff and with opposite finite differences, 12 hops' r²SCAN prefactors moved by 0.08 of a decade (root mean square; 20%), but the harmonic approximation itself wasn't tested. At the same structures, 31 r²SCAN barriers differed in VASP by 0.05 eV (root mean square; 6%). Against the RPA at the same structures, 36 barriers of defects with H were on average 12% lower in r²SCAN, and 7 to 8% in HSE06 and DD-PBE0, while HISS's scattered by 12%. For 24 of bare vacancies, the root mean square difference was 5% in HSE06 and DD-PBE0, 10% in r²SCAN and 14% in HISS.", "lab_check": "We found no measured barrier or rate that is known to be this defect's, so these values are unchecked. Models of films' anneals and transistors' drift that were built on like calculations have missed their tests against measurements.", "cell": {"name": "cell 1", "atoms": "In24 Ga36 Zn12 O102", "side_Å": 13.03, "film's_density_g/cm³": 5.81, "defects_per_cm³": "5e+20"}, "search": "781 relaxations and 630 tried hops gave 543 minima and 317 saddles that were kept. Of those, 6 sites and 11 tops were converged at 540 eV and kept, which in r²SCAN at 300 °C have 99% of the defect's time and 63% of the resistance. The main ones are given.", "lowest_sites": [{"site": "O 154 (InGaZn)", "film's_change": {"furthest_move": "Ga by 0.98 Å", "move_over_0.5_Å": "1 Ga and 3 O", "bonds_broken": "2 Zn–O", "bonds_made": "1 In–O, 2 Ga–O and 1 Zn–O"}, "over_the_lowest_eV": {"r²SCAN": 0.0, "HSE06": 0.0, "DD-PBE0": 0.0, "HISS": 0.0, "HSE06, relaxed": 0.0}, "share_of_the_defect's_time_in_r²SCAN": {"100 °C": "71%", "400 °C": "52%"}}, {"site": "O 154 (InGaZn)", "film's_change": {"furthest_move": "Ga by 1.00 Å", "move_over_0.5_Å": "2 Ga, 1 In and 4 O", "bonds_broken": "1 In–O, 1 Ga–O and 2 Zn–O", "bonds_made": "2 In–O, 3 Ga–O and 1 Zn–O"}, "over_the_lowest_eV": {"r²SCAN": 0.03, "HSE06": 0.05, "DD-PBE0": 0.05, "HISS": 0.07, "HSE06, relaxed": 0.06}, "share_of_the_defect's_time_in_r²SCAN": {"100 °C": "26%", "400 °C": "28%"}}], "lowest_way_across_in_r²SCAN": {"steps": 9, "sites": "O 120 (Ga2Zn), O 113 (In2Ga), O 154 (InGaZn), O 159 (InGa3), O 167 (InGa2Zn), O 120 (Ga2Zn)"}, "limiting_steps": [{"step": "the film rearranges about the defect", "top": "a saddle", "sites": ["InGaZn", "In2Zn"], "O_moves_Å": 0.86, "film's_change": {"furthest_move": "Ga by 0.94 Å", "move_over_0.5_Å": "1 Ga and 3 O", "bonds_broken": "2 In–O, 3 Ga–O and 1 Zn–O", "bonds_made": "2 Ga–O"}, "moving_O's_metals": "Ga at 1.84 Å (4 O), In at 2.17 Å (6 O), In at 2.45 Å (6 O)", "atoms_within_3.5_Å_of_the_moving_O_xyz": "O 0.00 0.00 0.00; Ga -1.74 0.59 -0.16; In 0.07 -1.81 1.19; In 2.29 0.76 0.46; Ga 1.42 -1.43 -1.52; O 2.06 -1.52 0.55; O 1.18 2.53 0.57; Zn -0.11 2.06 1.99; O 2.42 0.16 -1.54; O -2.71 -0.90 -0.66; O -1.84 -1.18 1.98; O -1.97 1.84 1.22; O 0.15 -2.80 -0.96; O 0.66 -1.20 -3.20", "imaginary_wavenumber_cm⁻¹": 84, "over_the_lowest_site_eV": {"r²SCAN": 1.76, "HSE06": 1.92, "DD-PBE0": 1.96, "HISS": 2.15, "HSE06, relaxed": 1.92}, "prefactor_from_r²SCAN's_lowest_site_THz": {"100 °C": 310.0, "200 °C": 250.0, "300 °C": 230.0, "400 °C": 210.0}, "share_of_the_network's_resistance_in_r²SCAN": {"100 °C": "49%", "400 °C": "23%"}}, {"step": "O moves into the vacancy", "top": "a saddle", "sites": ["InGaZn", "In2Zn"], "O_moves_Å": 2.53, "film's_change": {"furthest_move": "O by 2.53 Å", "move_over_0.5_Å": "6 O, 2 Ga and 2 In", "bonds_broken": "3 In–O, 3 Ga–O and 1 Zn–O", "bonds_made": "2 In–O, 3 Ga–O and 1 Zn–O"}, "moving_O's_metals": "In at 2.08 Å (5 O), In at 2.15 Å (6 O), In at 2.40 Å (5 O)", "atoms_within_3.5_Å_of_the_moving_O_xyz": "O 0.00 0.00 0.00; In 1.17 1.38 1.02; In -0.57 -2.00 0.56; In -2.19 0.81 -0.56; Zn 2.11 -1.28 -0.69; O -2.48 -1.11 0.38; O 1.62 -2.15 0.90; O 1.81 2.22 -0.73; O -1.30 2.70 -0.97; O -0.23 2.40 2.05; O -0.74 -2.71 -1.48; O 1.74 -1.01 -2.50; O -0.33 -1.82 2.77; Ga 0.34 2.81 -1.77; Ga 1.58 -1.47 2.75", "imaginary_wavenumber_cm⁻¹": 100, "over_the_lowest_site_eV": {"r²SCAN": 1.65, "HSE06": 1.72, "DD-PBE0": 1.76, "HISS": 1.91, "HSE06, relaxed": 1.72}, "prefactor_from_r²SCAN's_lowest_site_THz": {"100 °C": 22.0, "200 °C": 22.0, "300 °C": 23.0, "400 °C": 23.0}, "share_of_the_network's_resistance_in_r²SCAN": {"100 °C": "12%", "400 °C": "14%"}}, {"step": "the film rearranges about the defect", "top": "a saddle", "sites": ["Ga2Zn"], "O_moves_Å": 1.78, "film's_change": {"furthest_move": "O by 1.78 Å", "move_over_0.5_Å": "3 O and 1 In", "bonds_broken": "1 In–O, 1 Ga–O and 1 Zn–O", "bonds_made": "2 In–O and 1 Ga–O"}, "moving_O's_metals": "Ga at 1.95 Å (5 O), In at 2.00 Å (4 O)", "atoms_within_3.5_Å_of_the_moving_O_xyz": "O 0.00 0.00 0.00; Ga 0.37 -1.01 -1.63; In 0.52 -1.26 1.47; O -0.26 0.42 -2.57; Ga -2.12 -1.76 -0.02; O 2.10 -1.61 -0.91; O -2.74 -0.16 -0.61; In -2.33 1.54 0.55; O -0.84 -2.45 -1.24; O -1.47 -1.77 1.74; O 0.08 3.05 -1.07; O 1.19 2.23 2.09; Ga 0.47 3.25 0.69; O 1.97 -0.61 2.73; Zn 3.31 -0.16 -0.88", "imaginary_wavenumber_cm⁻¹": 74, "over_the_lowest_site_eV": {"r²SCAN": 1.81, "HSE06": 1.68, "DD-PBE0": 1.65, "HISS": 1.52, "HSE06, relaxed": 1.69}, "prefactor_from_r²SCAN's_lowest_site_THz": {"100 °C": 14.0, "200 °C": 19.0, "300 °C": 22.0, "400 °C": 25.0}, "share_of_the_network's_resistance_in_r²SCAN": {"100 °C": "1%", "400 °C": "6%"}, "sets_the_barrier_in": ["HSE06", "DD-PBE0", "HSE06, relaxed"]}, {"step": "O moves into the vacancy", "top": "a saddle", "sites": ["InGaZn", "In2Ga"], "O_moves_Å": 2.39, "film's_change": {"furthest_move": "O by 2.39 Å", "move_over_0.5_Å": "5 O and 1 Ga", "bonds_broken": "2 In–O and 4 Ga–O", "bonds_made": "1 In–O, 1 Ga–O and 3 Zn–O"}, "moving_O's_metals": "Ga at 1.84 Å (5 O), In at 2.04 Å (6 O)", "atoms_within_3.5_Å_of_the_moving_O_xyz": "O 0.00 0.00 0.00; Ga -0.19 -1.76 -0.53; In -0.89 1.82 -0.16; O 1.53 -1.93 0.57; O -2.12 -1.53 -1.09; Ga 2.72 -0.50 0.72; O -1.37 1.34 -2.24; O 1.18 2.81 0.22; O 2.13 0.66 2.10; O 0.51 -2.07 -2.20; Zn 2.00 2.03 -1.31; O -0.65 2.18 2.17; O 2.99 0.24 -1.05; O -2.90 1.31 0.32; In -3.17 -0.73 0.66; Ga -2.50 -0.10 -2.22; Ga 1.31 2.40 2.06", "imaginary_wavenumber_cm⁻¹": 115, "over_the_lowest_site_eV": {"r²SCAN": 1.62, "HSE06": 1.63, "DD-PBE0": 1.63, "HISS": 1.64, "HSE06, relaxed": 1.62}, "prefactor_from_r²SCAN's_lowest_site_THz": {"100 °C": 51.0, "200 °C": 58.0, "300 °C": 62.0, "400 °C": 64.0}, "share_of_the_network's_resistance_in_r²SCAN": {"100 °C": "2%", "400 °C": "4%"}, "sets_the_barrier_in": ["HISS"]}, {"step": "the film rearranges about the defect", "top": "a saddle", "sites": ["Ga2Zn"], "O_moves_Å": 0.53, "film's_change": {"furthest_move": "Ga by 1.05 Å", "move_over_0.5_Å": "1 Ga, 1 In, 5 O and 1 Zn", "bonds_broken": "1 In–O, 3 Ga–O and 1 Zn–O", "bonds_made": "1 In–O, 1 Ga–O and 1 Zn–O"}, "moving_O's_metals": "In at 2.10 Å (6 O), In at 2.19 Å (6 O), In at 2.44 Å (6 O), In at 2.65 Å (5 O)", "atoms_within_3.5_Å_of_the_moving_O_xyz": "O 0.00 0.00 0.00; In -1.67 -1.26 -0.24; In 0.50 2.13 -0.10; In -1.08 0.86 2.02; In 1.11 -1.52 -1.86; O -1.49 2.41 0.50; O -2.77 -0.04 1.21; O 0.83 1.98 2.15; O -0.79 -2.32 -1.88; O 2.00 1.77 -1.56; O 2.81 -1.06 -0.88; O -2.75 0.08 -1.66; O 1.04 -2.83 1.47; O -1.42 -2.76 1.43; O -0.35 -0.59 3.35", "imaginary_wavenumber_cm⁻¹": 61, "over_the_lowest_site_eV": {"r²SCAN": 1.75, "HSE06": 1.7, "DD-PBE0": 1.68, "HISS": 1.58, "HSE06, relaxed": 1.71}, "prefactor_from_r²SCAN's_lowest_site_THz": {"100 °C": 46.0, "200 °C": 55.0, "300 °C": 61.0, "400 °C": 66.0}, "share_of_the_network's_resistance_in_r²SCAN": {"100 °C": "0%", "400 °C": "0%"}, "sets_the_barrier_in": ["r²SCAN"]}], "long-range_barrier_eV": {"r²SCAN": 1.75, "HSE06": 1.68, "DD-PBE0": 1.65, "HISS": 1.64, "HSE06, relaxed": 1.69}, "its_range_across_methods": {"eV": 0.11, "percent_of_their_mean": 7}, "that_barrier_plus_the_lowest_site's_formation_energy_eV": {"r²SCAN": 3.58, "HSE06": 3.75, "DD-PBE0": 4.65, "HISS": 4.84, "HSE06, relaxed": 3.81}, "plainly_relaxed_vacancies_over_the_lowest_site_in_r²SCAN_eV": {"least": 0.0, "median": 2.03}, "level_(+2/0)_between_the_lowest_forms,_from_the_conduction_edge_eV": {"r²SCAN": 0.51, "HSE06": 0.24, "DD-PBE0": -0.2, "HISS": -0.19, "HSE06, relaxed": 0.19}, "diffusivity": {"100 °C": {"log10_of_D_in_cm²/s": {"r²SCAN": -23.7, "HSE06": -23.7, "DD-PBE0": -23.4, "HISS": -22.8, "HSE06, relaxed": -23.8}, "range_in_decades": 1.0, "log10_of_D_at_the_edge": {"r²SCAN": -23.7, "HSE06": -23.7, "DD-PBE0": -28.7, "HISS": -27.7, "HSE06, relaxed": -23.8}}, "200 °C": {"log10_of_D_in_cm²/s": {"r²SCAN": -18.8, "DD-PBE0": -18.6, "HISS": -18.1}, "range_in_decades": 0.8, "log10_of_D_at_the_edge": {"r²SCAN": -18.8, "DD-PBE0": -22.8, "HISS": -22.0}}, "300 °C": {"log10_of_D_in_cm²/s": {"r²SCAN": -15.7, "HSE06": -15.7, "DD-PBE0": -15.6, "HISS": -15.1, "HSE06, relaxed": -15.7}, "range_in_decades": 0.7, "log10_of_D_at_the_edge": {"r²SCAN": -15.7, "HSE06": -15.7, "HSE06, relaxed": -15.7}}, "400 °C": {"log10_of_D_in_cm²/s": {"r²SCAN": -13.5, "HSE06": -13.6, "DD-PBE0": -13.5, "HISS": -13.0, "HSE06, relaxed": -13.6}, "range_in_decades": 0.6, "log10_of_D_at_the_edge": {"r²SCAN": -13.5, "HSE06": -13.6, "DD-PBE0": -16.2, "HISS": -15.6, "HSE06, relaxed": -13.6}}}, "Arrhenius_fit_of_D": {"activation_energy_eV": {"r²SCAN": 1.69, "HSE06": 1.69, "DD-PBE0": 1.66, "HISS": 1.63, "HSE06, relaxed": 1.69}, "log10_of_D0_in_cm²/s": {"r²SCAN": -0.8, "HSE06": -0.9, "DD-PBE0": -1.0, "HISS": -0.8, "HSE06, relaxed": -0.9}}, "notes": ["The defect was undone at 33 minima of charge +2, and the film gained under 0.05 eV at each."], "run_times": ["rough r²SCAN relaxations of a search, in our DFT code, 109 runs (174 atoms): 7 to 42 s each on one H200.", "rough r²SCAN searches for saddles, from guesses or nudged elastic bands, with their descents, in our DFT code, 210 runs (173 atoms): 41 to 165 s each on one H200.", "r²SCAN relaxation and single point, in our DFT code, 6 runs (173 atoms): 13 to 21 s each on one H200.", "single points in HSE06, DD-PBE0, HISS, with the search for lower states, in our DFT code, 17 runs (173 atoms): 38 to 68 s each on one H200.", "HSE06 relaxation and single point, in our DFT code, 6 runs (173 atoms): 24 to 27 s each on one H200.", "the whole cell's rough r²SCAN force constants, by finite differences, in our DFT code, 17 runs (173 atoms): 119 to 155 s each on one H200.", "r²SCAN saddle search and single point, in our DFT code, 11 runs (173 atoms): 13 to 19 s each on one H200.", "HSE06 saddle search and single point, in our DFT code, 11 runs (173 atoms): 26 to 48 s each on one H200.", "the molecule O₂ in each method, in our DFT code (2 atoms): 42 s on one H200."]}